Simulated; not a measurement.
{"material": "F-43m CdSe(110) on Ia-3d Gd₃Ga₅O₁₂(110)", "family": "junctions of semiconductors and insulators", "design": {"substrate": "Gd3Ga5O12", "film": "CdSe F-43m", "fit": 1}, "method": "One abrupt interface between two stoichiometric slabs in vacuum, at 0 K, with the film strained to the substrate. Indices are on the axes of each space group's standard setting. Each crystal was relaxed beforehand in r²SCAN+rVV10 in VASP. The learned potential PET-MAD ranked its faces and endings, and with D3 chose the arrangement, and but for magnetic metals and some other magnets set the film's thinning and inner displacements and each slab's far face, which DFT holds as they are. r²SCAN+rVV10 in our DFT code (PAW, 480 eV, dipole correction) relaxed up to 6 Å on each side of the interface, and the same atoms of each slab alone, for up to three pairs of endings. The values are those of the pair with the highest work of separation less the cost of its two cuts, which is the potential's less what the bare slabs gain in DFT. Band edges are those of the unstrained bulk crystals in HSE06, plus any spin–orbit shift from r²SCAN in VASP, lined up by the atoms' potentials in each slab's middle, and followed to the interface along any field there.", "check_against_measurements": {"summary": "The valence offsets were compared with published measurements on 103 pairs, whatever face was measured, and the conduction offsets on 40, many of them derived from measured gaps. They were 0.91 and 0.93 eV off (root mean square). Half of the valence offsets were within 0.38 eV, but 19 missed by over 1 eV, and the worst by 3.9 eV. Sorted afterwards, those with a face that is said to be made neutral by a partly filled plane, or with a warning of a field, did no better than predicting no change, and those with a gap of over 6 eV were about 1.2 eV off. The work and the dipole are unchecked. About a fifth of the library was added after this comparison: most of its magnets, ordered alloys and semimetals, every crystal of over 24 atoms, and those with Pr, Nd or a noble gas.", "properties": {"valence offset": {"bar": "missed, with a mean error in a change of 0.92 eV, against a bar of 0.35 and 1.76 for predicting no change", "least_change_taken_as_resolved": "0.95 eV"}, "conduction offset": {"bar": "missed, with a mean error in a change of 0.70 eV, against a bar of 0.35 and 1.42 for predicting no change", "least_change_taken_as_resolved": "0.95 eV"}}}, "known_limit": "Where our DFT code holds a lanthanide's 4f shell in the core, it uses pslibrary's PAW files with an added f projector. That projector was set by agreement with VASP, so a repeat in VASP isn't wholly independent. Our DFT code often warns that a k-mesh, which is shifted off Γ, lacks the crystal's symmetry. For 107 bulk crystals with that warning, the HSE06 gaps were within 0.1 eV of VASP's. Its effect on the slabs is untested.", "warnings": ["The 4f electrons of Gd are held in the core, as for a trivalent atom, by pslibrary's PAW files with an added f projector that was set by agreement with VASP.", "Only those faces of Gd₃Ga₅O₁₂ that have small cells were tried, so it may have one of lower energy.", "Nothing tests how far the two crystals would react in time, or whether this interface could be grown. Other faces, endings or oxygen contents can give very different values."], "caution": "Some of these results are doubtful; see the notes after them.", "substrate": {"formula": "Gd3Ga5O12", "space_group": "Ia-3d", "lattice_lengths_A": [12.321, 12.321, 12.321], "face": "(110)", "cells_in_the_ending": 1, "outer_planes_before_relaxing": "O, GdGa at 0.4 Å, O₃ at 0.9 Å, Gd₂Ga₂O₄ at 1.6 Å (the cut goes through a plane of O₄, and leaves it partly filled, with O)", "on_the_relaxed_bare_face": "each element's outermost atom lies at a depth of 0.0 Å for O, 0.7 Å for Gd and 0.7 Å for Ga", "hse06_gap_eV": 5.2, "r2scan_rvv10_gap_without_spin_orbit_coupling_eV": 4.09, "spin_orbit_coupling_included": true, "bare_ionisation_energy_eV": 6.67, "bare_electron_affinity_eV": 1.47}, "film": {"formula": "CdSe", "space_group": "F-43m", "lattice_lengths_A": [6.111, 6.111, 6.111], "face": "(110)", "cells_in_the_ending": 1, "outer_planes_before_relaxing": "CdSe, CdSe at 2.2 Å", "on_the_relaxed_bare_face": "each element's outermost atom lies at a depth of 0.0 Å for Se and 0.7 Å for Cd", "note": "The lattice lengths are the unstrained crystal's, and the bare levels the strained film's.", "hse06_gap_eV": 1.39, "r2scan_rvv10_gap_without_spin_orbit_coupling_eV": 1.01, "spin_orbit_coupling_included": true, "bare_ionisation_energy_eV": 6.17, "bare_electron_affinity_eV": 4.78}, "fit": "4 cells of CdSe(110) on 1 of Gd₃Ga₅O₁₂(110), with [1-1-1] along [1-1-1], in 107.3 Å² and 288 atoms; the film is strained by +0.8% and +0.8% in the plane and −0.7% along its normal", "values": {"valence_offset_eV": 2.13, "conduction_offset_eV": -1.68, "work_of_separation_J_per_m2": 1.27, "shortest_distance_across_A": 2.18, "interface_dipole_eV": 1.62, "alignment": "straddling (type I), with the lower conduction edge in CdSe and the higher valence edge in CdSe"}, "standard_errors": {}, "definitions": {"valence_offset_eV": "The film's valence edge less the substrate's.", "conduction_offset_eV": "The film's conduction edge less the substrate's.", "work_of_separation_J_per_m2": "The energy to part the interface into two relaxed slabs, with the film still strained.", "shortest_distance_across_A": "The shortest distance between an atom of the substrate and one of the film.", "interface_dipole_eV": "How far joining raises the film's levels against the substrate's, from where a common vacuum level puts them."}, "search": ["the learned potential PET-MAD, with D3's dispersion, relaxed 32 placings, and has a work of separation of 1.28 J/m² for this one", "Gd₃Ga₅O₁₂ ends, before relaxing and in one cell of its face, in O, GdGa at 0.4 Å, O₃ at 0.9 Å, Gd₂Ga₂O₄ at 1.6 Å (the cut goes through a plane of O₄, and leaves it partly filled, with O)", "CdSe ends, before relaxing and in one cell of its face, in CdSe, CdSe at 2.2 Å", "the potential has no spin, and was given Y in place of Gd"], "other_endings": [], "bonding": "shortest distance across 2.18 Å (Cd–O, the film's atom first); contacts within 1.17 times their covalent radii and 0.7 Å of both atoms' shortest: Cd–O 6.5 per nm² at 2.18–2.42 Å, Se–Ga 1.9 per nm² at 2.37–2.40 Å, Se–Gd 3.7 per nm² at 2.90–3.49 Å", "structure": {"cell_A": [[10.67, 0.0, 0.0], [-3.557, 10.06, 0.0], [0.0, 0.0, 57.6]], "symbols": "O Gd Ga O O O Gd Gd Ga Ga O O O O O O O O Ga Ga Ga Ga O O O O O O O O Gd Gd Ga Ga O O O O Gd Gd Ga Ga O O O O Gd Gd Ga Ga O O O O O O O O Ga Ga Ga Ga O O O O O O O O Gd Gd Ga Ga O O O O Gd Gd Ga Ga O O O O Gd Gd Ga Ga O O O O O O O O Ga Ga Ga Ga O O O O O O O O Gd Gd Ga Ga O O O O Gd Gd Ga Ga O O O O Gd Gd Ga Ga O O O O O O O O Ga Ga Ga Ga O O O O O O O O Gd Gd Ga Ga O O O O Gd Gd Ga Ga O O O O Gd Gd Ga Ga O O O O O O O O Ga Ga Ga Ga O O O O O O O O Gd Gd Ga Ga O O O Gd Ga O Cd Se Cd Se Cd Se Cd Se Cd Se Cd Se Cd Se Cd Se Cd Se Cd Se Cd Se Cd Se Cd Se Cd Se Cd Se Cd Se Cd Se Cd Se Cd Se Cd Se Cd Se Cd Se Cd Se Cd Se Cd Se Cd Se Cd Se Cd Se Cd Se Cd Se Cd Se Cd Se Cd Se Cd Se Cd Se Cd Se Cd Se Cd Se Cd Se Cd Se Cd Se Cd Se Cd Se Cd Se", "substrate_atoms": 200, "positions_from_the_learned_potential_A": [[2.56, 2.53, 6.54], [6.32, 5.04, 7.24], [4.1, 2.23, 7.24], [5.38, 1.04, 7.34], [2.32, 5.17, 7.61], [-0.43, 5.06, 7.54], [0.99, 3.29, 7.83], [0.98, 6.77, 8.07], [4.29, 8.15, 8.21], [8.16, 1.79, 8.15], [9.82, 1.32, 7.8], [2.63, 8.53, 7.89], [7.59, 6.22, 8.3], [4.85, 3.75, 8.17], [4.89, 6.44, 8.2], [7.63, 3.52, 8.16], [0.24, 8.87, 8.77], [1.49, 1.21, 8.89], [-0.01, 0.18, 9.17], [-1.66, 5.09, 8.98], [3.52, 5.0, 9.03], [1.76, 10.02, 8.9], [7.11, 1.03, 9.4], [5.54, 8.97, 9.2], [2.28, 3.66, 9.8], [-0.49, 6.43, 9.85], [-0.56, 3.7, 9.86], [2.34, 6.36, 9.93], [-2.67, 8.69, 10.06], [4.42, 1.46, 10.06], [6.35, 6.92, 10.1], [6.22, 3.09, 10.15], [2.61, 1.88, 10.15], [-0.85, 8.24, 10.07], [4.83, 4.97, 10.53], [7.64, 5.02, 10.58], [2.27, 9.33, 10.81], [10.12, 0.77, 10.9], [0.89, 5.03, 11.21], [7.97, 0.0, 11.3], [2.67, 7.58, 11.25], [9.74, 2.55, 11.23], [4.48, 7.76, 11.59], [7.96, 2.33, 11.64], [-0.49, 8.73, 11.84], [2.25, 1.33, 11.87], [4.44, 0.62, 12.26], [-2.65, 9.42, 12.31], [8.01, 5.63, 12.27], [4.44, 4.42, 12.26], [5.45, 2.86, 12.3], [7.01, 7.2, 12.3], [0.12, 3.26, 12.56], [1.66, 6.8, 12.56], [-0.87, 5.91, 12.65], [2.65, 4.15, 12.65], [5.8, 9.47, 13.15], [6.64, 0.59, 13.15], [7.11, 2.51, 13.38], [1.78, 2.51, 13.38], [5.34, 7.54, 13.38], [0.0, 7.54, 13.38], [4.87, 5.62, 13.62], [7.58, 4.44, 13.62], [0.87, 9.18, 14.11], [0.91, 0.88, 14.11], [3.43, 1.77, 14.2], [-1.66, 8.29, 14.2], [8.77, 2.18, 14.44], [3.68, 7.88, 14.44], [-0.89, 4.4, 14.47], [2.67, 5.66, 14.47], [2.67, 9.43, 14.47], [9.78, 0.63, 14.47], [0.47, 6.38, 14.93], [1.31, 3.68, 14.93], [6.21, 7.36, 15.16], [6.24, 2.7, 15.16], [2.67, 0.0, 15.56], [6.22, 5.03, 15.56], [-2.67, 7.54, 15.56], [4.45, 2.51, 15.56], [8.42, 5.79, 15.95], [4.03, 4.27, 15.95], [9.42, 0.05, 16.19], [3.03, 10.01, 16.19], [4.45, 8.17, 16.65], [8.0, 1.89, 16.65], [0.89, 3.14, 16.65], [0.89, 6.92, 16.65], [2.69, 6.48, 16.68], [-0.91, 3.58, 16.68], [4.08, 1.31, 16.92], [-2.3, 8.75, 16.92], [1.25, 1.37, 17.01], [0.52, 8.69, 17.01], [7.24, 3.95, 17.5], [5.21, 6.11, 17.5], [3.56, 5.03, 17.74], [5.34, 0.0, 17.74], [0.0, 0.0, 17.74], [-1.78, 5.03, 17.74], [-0.12, 6.11, 17.97], [1.9, 3.95, 17.97], [5.86, 8.69, 18.46], [6.59, 1.37, 18.46], [3.03, 8.75, 18.56], [9.42, 1.31, 18.56], [4.43, 3.58, 18.79], [8.02, 6.48, 18.79], [2.67, 1.89, 18.83], [-0.89, 8.17, 18.83], [6.22, 6.92, 18.83], [6.22, 3.14, 18.83], [-2.3, 10.01, 19.28], [4.08, 0.05, 19.28], [-1.31, 4.27, 19.52], [3.09, 5.79, 19.52], [8.0, 0.0, 19.91], [0.89, 5.03, 19.91], [-0.89, 2.51, 19.91], [2.67, 7.54, 19.91], [0.91, 2.7, 20.31], [0.87, 7.36, 20.31], [6.64, 3.68, 20.55], [5.8, 6.38, 20.55], [8.0, 5.66, 21.0], [4.45, 4.4, 21.0], [4.45, 0.63, 21.0], [-2.67, 9.43, 21.0], [-1.66, 7.88, 21.04], [3.43, 2.18, 21.04], [3.68, 8.29, 21.27], [8.77, 1.77, 21.27], [6.24, 0.88, 21.37], [6.21, 9.18, 21.37], [2.25, 4.44, 21.86], [-0.47, 5.62, 21.86], [0.0, 7.54, 22.09], [5.34, 7.54, 22.09], [1.78, 2.51, 22.09], [7.11, 2.51, 22.09], [1.31, 0.59, 22.33], [0.47, 9.47, 22.33], [7.98, 4.15, 22.82], [4.46, 5.91, 22.82], [6.99, 6.8, 22.91], [5.46, 3.26, 22.91], [1.66, 7.22, 23.17], [0.12, 2.84, 23.15], [2.67, 9.42, 23.16], [9.78, 0.62, 23.18], [-0.88, 4.4, 23.18], [2.66, 5.67, 23.17], [7.59, 1.33, 23.62], [4.84, 8.73, 23.65], [2.63, 2.3, 23.87], [-0.85, 7.77, 23.89], [6.23, 5.02, 24.22], [2.64, 0.0, 24.22], [4.42, 2.53, 24.24], [-2.65, 7.56, 24.22], [4.83, 0.77, 24.59], [-3.07, 9.3, 24.69], [2.31, 5.08, 24.87], [-0.48, 4.99, 24.88], [0.9, 3.11, 25.36], [0.99, 6.89, 25.43], [4.43, 8.19, 25.37], [8.0, 1.86, 25.34], [9.79, 1.39, 25.35], [2.62, 8.63, 25.41], [7.68, 6.3, 25.53], [4.84, 3.73, 25.55], [4.86, 6.42, 25.63], [7.6, 3.61, 25.7], [0.15, 9.03, 26.24], [1.7, 1.04, 26.26], [0.02, 0.04, 26.54], [-1.75, 5.01, 26.4], [3.59, 4.99, 26.42], [5.29, 0.12, 26.33], [6.98, 0.96, 26.61], [5.42, 8.9, 26.77], [2.38, 3.56, 27.04], [-0.54, 6.48, 27.16], [-0.54, 3.68, 27.11], [2.38, 6.26, 27.28], [-2.74, 8.58, 27.53], [4.57, 1.49, 27.51], [6.35, 6.79, 27.33], [6.21, 3.27, 27.5], [2.74, 1.83, 27.59], [-1.04, 8.2, 27.33], [4.87, 5.01, 27.89], [7.68, 5.1, 27.89], [10.06, 0.94, 28.15], [8.08, 0.1, 28.46], [9.52, 2.68, 28.53], [7.73, 2.25, 28.8], [4.61, 8.82, 50.34], [2.13, 9.1, 51.06], [1.31, 7.94, 48.86], [2.21, 5.45, 48.7], [4.86, 9.19, 46.56], [2.2, 9.2, 46.64], [1.32, 7.97, 44.47], [2.22, 5.47, 44.47], [4.87, 9.22, 42.32], [2.22, 9.24, 42.32], [1.32, 7.97, 40.18], [2.22, 5.47, 40.18], [4.87, 9.22, 38.03], [2.22, 9.24, 38.03], [1.32, 7.97, 35.88], [2.22, 5.47, 35.88], [4.84, 9.25, 33.72], [2.17, 9.31, 33.75], [1.35, 7.91, 31.69], [2.4, 5.5, 31.53], [3.57, 6.36, 29.18], [2.0, 8.85, 29.21], [8.16, 6.31, 50.34], [5.69, 6.58, 51.06], [4.87, 5.43, 48.86], [5.77, 2.93, 48.7], [-2.25, 6.67, 46.56], [5.75, 6.69, 46.64], [4.87, 5.45, 44.47], [5.77, 2.95, 44.47], [-2.24, 6.71, 42.32], [5.77, 6.73, 42.32], [4.87, 5.45, 40.18], [5.77, 2.95, 40.18], [-2.24, 6.71, 38.03], [5.77, 6.73, 38.03], [4.87, 5.45, 35.88], [5.77, 2.95, 35.88], [-2.13, 6.8, 33.67], [5.9, 6.83, 33.93], [4.99, 5.5, 31.9], [5.84, 2.99, 31.61], [8.24, 5.87, 29.89], [5.91, 7.33, 30.12], [4.61, 1.28, 50.34], [2.13, 1.55, 51.06], [1.31, 0.4, 48.86], [-1.34, 7.96, 48.7], [4.86, 1.64, 46.56], [2.2, 1.66, 46.64], [1.32, 0.42, 44.47], [-1.34, 7.98, 44.47], [4.87, 1.68, 42.32], [2.22, 1.7, 42.32], [1.32, 0.42, 40.18], [-1.34, 7.98, 40.18], [4.87, 1.68, 38.03], [2.22, 1.7, 38.03], [1.32, 0.42, 35.88], [-1.34, 7.98, 35.88], [4.76, 1.75, 33.75], [2.12, 1.57, 33.62], [1.02, 0.17, 31.4], [-1.31, 7.86, 31.4], [4.78, 1.13, 30.02], [2.3, 1.9, 29.9], [1.05, 3.79, 50.34], [-1.42, 4.07, 51.06], [8.42, 2.91, 48.86], [9.32, 0.42, 48.7], [1.3, 4.16, 46.56], [-1.36, 4.17, 46.64], [8.43, 2.94, 44.47], [9.33, 0.44, 44.47], [1.32, 4.19, 42.32], [-1.34, 4.21, 42.32], [8.43, 2.94, 40.18], [9.33, 0.44, 40.18], [1.32, 4.19, 38.03], [-1.34, 4.21, 38.03], [8.43, 2.94, 35.88], [9.33, 0.44, 35.88], [1.42, 4.11, 33.68], [-1.25, 4.3, 33.88], [8.43, 2.76, 32.02], [9.08, 0.34, 31.46], [0.96, 4.97, 28.32], [-0.5, 4.1, 30.33]], "relaxed_positions_A": [[2.56, 2.53, 6.54], [6.32, 5.04, 7.24], [4.1, 2.23, 7.24], [5.38, 1.04, 7.34], [2.32, 5.17, 7.61], [-0.43, 5.06, 7.54], [0.99, 3.29, 7.83], [0.98, 6.77, 8.07], [4.29, 8.15, 8.21], [8.16, 1.79, 8.15], [9.82, 1.32, 7.8], [2.63, 8.53, 7.89], [7.59, 6.22, 8.3], [4.85, 3.75, 8.17], [4.89, 6.44, 8.2], [7.63, 3.52, 8.16], [0.24, 8.87, 8.77], [1.49, 1.21, 8.89], [-0.01, 0.18, 9.17], [-1.66, 5.09, 8.98], [3.52, 5.0, 9.03], [1.76, 10.02, 8.9], [7.11, 1.03, 9.4], [5.54, 8.97, 9.2], [2.28, 3.66, 9.8], [-0.49, 6.43, 9.85], [-0.56, 3.7, 9.86], [2.34, 6.36, 9.93], [-2.67, 8.69, 10.06], [4.42, 1.46, 10.06], [6.35, 6.92, 10.1], [6.22, 3.09, 10.15], [2.61, 1.88, 10.15], [-0.85, 8.24, 10.07], [4.83, 4.97, 10.53], [7.64, 5.02, 10.58], [2.27, 9.33, 10.81], [10.12, 0.77, 10.9], [0.89, 5.03, 11.21], [7.97, 0.0, 11.3], [2.67, 7.58, 11.25], [9.74, 2.55, 11.23], [4.48, 7.76, 11.59], [7.96, 2.33, 11.64], [-0.49, 8.73, 11.84], [2.25, 1.33, 11.87], [4.44, 0.62, 12.26], [-2.65, 9.42, 12.31], [8.01, 5.63, 12.27], [4.44, 4.42, 12.26], [5.45, 2.86, 12.3], [7.01, 7.2, 12.3], [0.12, 3.26, 12.56], [1.66, 6.8, 12.56], [-0.87, 5.91, 12.65], [2.65, 4.15, 12.65], [5.8, 9.47, 13.15], [6.64, 0.59, 13.15], [7.11, 2.51, 13.38], [1.78, 2.51, 13.38], [5.34, 7.54, 13.38], [0.0, 7.54, 13.38], [4.87, 5.62, 13.62], [7.58, 4.44, 13.62], [0.87, 9.18, 14.11], [0.91, 0.88, 14.11], [3.43, 1.77, 14.2], [-1.66, 8.29, 14.2], [8.77, 2.18, 14.44], [3.68, 7.88, 14.44], [-0.89, 4.4, 14.47], [2.67, 5.66, 14.47], [2.67, 9.43, 14.47], [9.78, 0.63, 14.47], [0.47, 6.38, 14.93], [1.31, 3.68, 14.93], [6.21, 7.36, 15.16], [6.24, 2.7, 15.16], [2.67, 0.0, 15.56], [6.22, 5.03, 15.56], [-2.67, 7.54, 15.56], [4.45, 2.51, 15.56], [8.42, 5.79, 15.95], [4.03, 4.27, 15.95], [9.42, 0.05, 16.19], [3.03, 10.01, 16.19], [4.45, 8.17, 16.65], [8.0, 1.89, 16.65], [0.89, 3.14, 16.65], [0.89, 6.92, 16.65], [2.69, 6.48, 16.68], [-0.91, 3.58, 16.68], [4.08, 1.31, 16.92], [-2.3, 8.75, 16.92], [1.25, 1.37, 17.01], [0.52, 8.69, 17.01], [7.24, 3.95, 17.5], [5.21, 6.11, 17.5], [3.56, 5.03, 17.74], [5.34, 0.0, 17.74], [0.0, 0.0, 17.74], [-1.78, 5.03, 17.74], [-0.12, 6.11, 17.97], [1.9, 3.95, 17.97], [5.86, 8.69, 18.46], [6.59, 1.37, 18.46], [3.03, 8.75, 18.56], [9.42, 1.31, 18.56], [4.43, 3.58, 18.79], [8.02, 6.48, 18.79], [2.67, 1.89, 18.83], [-0.89, 8.17, 18.83], [6.22, 6.92, 18.83], [6.22, 3.14, 18.83], [-2.3, 10.01, 19.28], [4.08, 0.05, 19.28], [-1.31, 4.27, 19.52], [3.09, 5.79, 19.52], [8.0, 0.0, 19.91], [0.89, 5.03, 19.91], [-0.89, 2.51, 19.91], [2.67, 7.54, 19.91], [0.91, 2.7, 20.31], [0.87, 7.36, 20.31], [6.64, 3.68, 20.55], [5.8, 6.38, 20.55], [8.0, 5.66, 21.0], [4.45, 4.4, 21.0], [4.45, 0.63, 21.0], [-2.67, 9.43, 21.0], [-1.66, 7.88, 21.04], [3.43, 2.18, 21.04], [3.68, 8.29, 21.27], [8.77, 1.77, 21.27], [6.24, 0.88, 21.37], [6.21, 9.18, 21.37], [2.25, 4.44, 21.86], [-0.47, 5.62, 21.86], [0.0, 7.54, 22.09], [5.34, 7.54, 22.09], [1.78, 2.51, 22.09], [7.11, 2.51, 22.09], [1.31, 0.59, 22.33], [0.47, 9.47, 22.33], [7.98, 4.15, 22.82], [4.46, 5.91, 22.82], [6.99, 6.8, 22.91], [5.46, 3.26, 22.91], [1.66, 7.21, 23.17], [0.12, 2.85, 23.15], [2.67, 9.42, 23.17], [9.78, 0.63, 23.2], [-0.88, 4.41, 23.19], [2.67, 5.66, 23.18], [7.57, 1.35, 23.64], [4.86, 8.72, 23.66], [2.64, 2.31, 23.86], [-0.85, 7.75, 23.88], [6.23, 5.02, 24.24], [2.64, 0.0, 24.25], [4.42, 2.54, 24.24], [-2.65, 7.56, 24.23], [4.84, 0.79, 24.62], [-3.08, 9.28, 24.72], [2.32, 5.07, 24.88], [-0.49, 5.0, 24.9], [0.91, 3.12, 25.38], [0.99, 6.9, 25.45], [4.43, 8.2, 25.39], [8.0, 1.85, 25.37], [9.79, 1.4, 25.39], [2.63, 8.65, 25.44], [7.71, 6.31, 25.55], [4.83, 3.71, 25.58], [4.86, 6.42, 25.64], [7.6, 3.61, 25.73], [0.15, 9.04, 26.26], [1.7, 1.04, 26.29], [0.03, 0.04, 26.57], [-1.75, 5.01, 26.43], [3.59, 4.99, 26.44], [5.29, 0.13, 26.35], [6.98, 0.97, 26.66], [5.43, 8.92, 26.78], [2.39, 3.57, 27.1], [-0.56, 6.49, 27.2], [-0.54, 3.69, 27.15], [2.38, 6.27, 27.3], [-2.72, 8.6, 27.57], [4.56, 1.47, 27.56], [6.35, 6.8, 27.36], [6.21, 3.26, 27.56], [2.73, 1.84, 27.62], [-1.01, 8.23, 27.39], [4.86, 5.03, 27.93], [7.7, 5.1, 27.94], [10.08, 0.93, 28.18], [8.09, 0.06, 28.53], [9.53, 2.67, 28.57], [7.75, 2.23, 28.87], [4.58, 8.82, 50.39], [2.1, 9.09, 51.1], [1.28, 7.94, 48.9], [2.18, 5.44, 48.75], [4.83, 9.18, 46.6], [2.17, 9.2, 46.68], [1.29, 7.96, 44.51], [2.19, 5.46, 44.51], [4.84, 9.22, 42.37], [2.19, 9.24, 42.36], [1.29, 7.96, 40.22], [2.19, 5.46, 40.22], [4.84, 9.22, 38.07], [2.19, 9.24, 38.07], [1.29, 7.96, 35.93], [2.19, 5.46, 35.93], [4.81, 9.25, 33.77], [2.15, 9.3, 33.79], [1.33, 7.88, 31.74], [2.4, 5.49, 31.58], [3.57, 6.39, 29.2], [1.9, 8.81, 29.24], [8.14, 6.3, 50.39], [5.66, 6.58, 51.1], [4.84, 5.42, 48.9], [5.74, 2.93, 48.75], [-2.28, 6.67, 46.6], [5.73, 6.68, 46.68], [4.84, 5.45, 44.51], [5.75, 2.95, 44.51], [-2.27, 6.71, 42.37], [5.75, 6.72, 42.36], [4.84, 5.45, 40.22], [5.75, 2.95, 40.22], [-2.27, 6.71, 38.07], [5.75, 6.72, 38.07], [4.84, 5.45, 35.93], [5.75, 2.95, 35.93], [-2.14, 6.79, 33.72], [5.89, 6.83, 33.99], [4.99, 5.53, 31.95], [5.8, 3.0, 31.62], [8.27, 5.88, 29.91], [5.89, 7.36, 30.16], [4.58, 1.27, 50.39], [2.1, 1.55, 51.1], [1.28, 0.39, 48.9], [-1.37, 7.96, 48.75], [4.83, 1.64, 46.6], [2.17, 1.65, 46.68], [1.29, 0.42, 44.51], [-1.37, 7.98, 44.51], [4.84, 1.68, 42.37], [2.19, 1.69, 42.36], [1.29, 0.42, 40.22], [-1.37, 7.98, 40.22], [4.84, 1.68, 38.07], [2.19, 1.69, 38.07], [1.29, 0.42, 35.93], [-1.37, 7.98, 35.93], [4.74, 1.75, 33.78], [2.1, 1.56, 33.67], [1.01, 0.17, 31.47], [-1.33, 7.86, 31.46], [4.75, 1.11, 30.04], [2.29, 1.89, 29.95], [1.02, 3.79, 50.39], [-1.45, 4.06, 51.1], [8.4, 2.91, 48.9], [9.3, 0.41, 48.75], [1.27, 4.15, 46.6], [-1.39, 4.17, 46.68], [8.4, 2.93, 44.51], [9.3, 0.43, 44.51], [1.29, 4.19, 42.37], [-1.37, 4.21, 42.36], [8.4, 2.93, 40.22], [9.3, 0.43, 40.22], [1.29, 4.19, 38.07], [-1.37, 4.21, 38.07], [8.4, 2.93, 35.93], [9.3, 0.43, 35.93], [1.39, 4.11, 33.73], [-1.27, 4.29, 33.92], [8.4, 2.78, 32.03], [9.07, 0.36, 31.53], [0.96, 4.99, 28.35], [-0.49, 4.1, 30.37]], "largest_force_eV_per_A": 0.026}, "notes_on_the_results": {"warnings": ["Gd₃Ga₅O₁₂'s bare levels, and so the dipole, are those of its partly filled plane, and may be far from a real surface's. So may the line-up, where the crystals hardly bond.", "The joined cell has rearranged, moving an atom of Cd in CdSe by 3.1 Å, and another search could end elsewhere.", "The crystals have begun to react or mix, and the values include that. These atoms have lost at least half of their shortest bonds to their own crystal, and are bonded to the other: 1 Cd of CdSe (from Se to O)."]}, "run_times": ["structure search with the learned potential PET-MAD and D3 (288 atoms): 1,138 s on 16 vCPUs (AMD EPYC).", "r²SCAN+rVV10 potentials and edges of a bulk crystal in our DFT code (80 atoms): 51 s on 16 vCPUs (Intel Xeon).", "HSE06 band edges of a bulk crystal in our DFT code (80 atoms): 494 s on 60 vCPUs (AMD EPYC).", "r²SCAN+rVV10 potentials and edges of a bulk crystal in our DFT code (2 atoms): 6 s on 16 vCPUs (Intel Xeon).", "HSE06 band edges of a bulk crystal in our DFT code (2 atoms): 11 s on 16 vCPUs (Intel Xeon).", "r²SCAN+rVV10 relaxation of a slab in our DFT code (288 atoms): 3,810 s on 60 vCPUs (AMD EPYC).", "r²SCAN+rVV10 single point of a slab in our DFT code (288 atoms): 1,029 s on 60 vCPUs (AMD EPYC).", "r²SCAN+rVV10 relaxation of a slab in our DFT code (200 atoms): 2,296 s on 16 vCPUs (AMD EPYC).", "r²SCAN+rVV10 single point of a slab in our DFT code (200 atoms): 607 s on 16 vCPUs (AMD EPYC).", "r²SCAN+rVV10 relaxation of a slab in our DFT code (88 atoms): 65 s on 16 vCPUs (AMD EPYC).", "r²SCAN+rVV10 single point of a slab in our DFT code (88 atoms): 118 s on 16 vCPUs (AMD EPYC)."]}